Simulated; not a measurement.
{"subject": "a clean grain boundary", "material": "NiSi2 (fluorite)", "boundary": "Σ3 (110) twist boundary", "method": "Plane-wave PAW DFT in our DFT code, at 0 K, without vibrations or spin–orbit coupling. The cell is a periodic bicrystal of 135 atoms, with two equivalent boundaries about 14 Å apart. r²SCAN relaxed its atoms (to 0.01 eV/Å, from a shaken start in place of the program's test for saddles) and its third vector, with the other two held at r²SCAN's bulk lattice. The boundary's energy is the bicrystal's excess over the perfect crystal, on the same k-points in the plane. The work of separation is the energy to part one boundary into two faces in the same repeat, so it has no plastic work and no larger reconstruction. The faces are as the cut leaves them, and may keep part of the boundary. r²SCAN relaxed the faces on a coarser mesh, and their energy is on the bicrystal's. The values in PBEsol and RPBE are single points on r²SCAN's structures, scaled evenly to each method's own bulk volume. The bicrystal's mesh has 60 k-points, a Gaussian smearing of 0.15 eV is extrapolated to none, and the smooth cutoff's middle is 480 eV in r²SCAN, 450 eV in PBEsol and 450 eV in RPBE. The search for lower electronic states was on for these energies.", "search": "Potentials only proposed the structures. 385 trials, many with annealing, varied the grains' slide and the boundary's number of atoms, in repeats of up to 2 coincidence cells, at the crystal's own composition. Most ran on the learned potential NEP89, and the learned potential PET-MAD ranked the best. The first two searches, which were independent, ended on the same energy. r²SCAN relaxed 3 candidates, and this is the lowest that ended soundly, or the simplest within 0.003 J/m² plus 0.7% of it. The cut is the weakest that the potential found among 107 flat and wavy ones.", "lab_check": "Our energies of conducting compounds' boundaries have no lab check, as we found no usable measurement.", "our_tests": "These are of samples from all our crystals. Of 62 boundaries searched again, about three times as long and from other seeds, 4 fell by 3 to 5% in energy and no other by over 1%. In 30, grains 1.7 times as thick changed the energy by 1.3% on average (at most 6.5%), and the excess volume by 0.03 Å (10% of its mean). Relaxing 13 again, with no symmetry and the program's own tolerances and test for saddles, left 12 within 0.5%, while one grain of the other transformed. On six, VASP's r²SCAN was within 3% of our DFT code's in the work of separation, and in the energy within 4%, or 0.003 J/m² for a twin of 0.02.", "doubts": ["Its work of separation is an upper bound, as a larger repeat or a further search may find a weaker cut."], "geometry": {"disorientation_deg": 60.0, "lower_grain's_directions": {"x": "[1-12]", "y": "[1-1-1]"}, "r²SCAN_lattice_constants_A": [5.386, 5.386, 5.386], "in_series": ["twist on (110), at 70.5° (the twist angle)"]}, "boundary_energy_J_m2": {"r²SCAN": 0.584, "PBEsol": 0.552, "RPBE": 0.479}, "work_of_separation_J_m2": {"r²SCAN": 1.87, "PBEsol": 2.12, "RPBE": 1.43}, "agreement": "The methods agree on the sign of the boundary's energy, and span 18% of r²SCAN's value. The methods agree on the sign of the work of separation, and span 37% of r²SCAN's value.", "r²SCAN_form": {"about": "A bond joins unlike atoms within 2.92 Å, so any between like atoms go uncounted. An atom is disturbed if its nearest shells, of twelve or more atoms, lie, as a root mean square, over a tenth of the shortest bond from their places in either grain. A hole's radius is the distance from its middle to the nearest nucleus. Counts are for one boundary.", "excess_volume_A3_per_A2": 0.09, "repeat_in_coincidence_cells": 1, "repeat's_area_A2": 61.5, "the_boundary's_plane_is": "no mirror or glide plane", "disturbed_atoms_per_nm2": 48.7, "net_bonds_missing_per_nm2": 6.5, "bonds_cut_in_separation_per_nm2": 13.0, "shortest_distances_A": {"bicrystal": {"Ni–Ni": 2.56, "Ni–Si": 2.25, "Si–Si": 2.35}, "bulk": {"Ni–Ni": 3.81, "Ni–Si": 2.33, "Si–Si": 2.69}}, "roomiest_hole's_radius_A": {"bicrystal": 2.34, "bulk": 2.33}}, "r²SCAN_sites": {"about": "The 9 most disturbed of the boundary's unlike sites, and then the bulk's.", "columns": ["element", "height_over_the_boundary_A", "in_each_repeat", "bonds", "shortest_bond_A", "mean_bond_A", "voronoi_volume_A3", "bader_charge_e"], "rows": [["Si", 1.04, 4, 3, 2.27, 2.31, 14.5, 0.38], ["Ni", 1.1, 4, 7, 2.25, 2.31, 11.2, -0.9], ["Si", 0.94, 4, 4, 2.33, 2.35, 15.2, 0.39], ["Si", 1.1, 4, 4, 2.3, 2.35, 13.7, 0.39], ["Ni", 0.93, 2, 8, 2.34, 2.37, 12.1, -0.78], ["Ni", 2.89, 4, 8, 2.32, 2.34, 11.0, -0.96], ["Si", 2.86, 4, 4, 2.33, 2.34, 14.1, 0.48], ["Si", 2.89, 4, 4, 2.3, 2.32, 13.9, 0.52], ["Ni", 3.03, 2, 8, 2.28, 2.31, 10.7, -1.07], ["Ni", "bulk", null, 8, 2.33, 2.33, 11.0, -0.98], ["Si", "bulk", null, 4, 2.33, 2.33, 14.0, 0.49]]}, "r²SCAN_other_forms": [{"repeat_in_coincidence_cells": 2, "boundary_energy_J_m2": 0.787, "excess_volume_A3_per_A2": 0.27}, {"repeat_in_coincidence_cells": 1, "boundary_energy_J_m2": 0.881, "excess_volume_A3_per_A2": 0.49}], "r²SCAN_structure": {"about": "The relaxed bicrystal, in Cartesian Å. One boundary lies at z = 14.41, and the other at about -1.", "cell": [[6.597, 0.0, 0.0], [0.0, 9.329, 0.0], [-1.095, -3.099, 28.737]], "atoms": ["Ni 4.95 0.00 0.02", "Si 4.86 6.98 0.04", "Si 5.03 2.34 0.04", "Si 0.56 5.40 0.13", "Si 2.74 3.93 0.13", "Si 0.62 0.73 0.19", "Si 2.68 8.60 0.19", "Ni 2.65 6.28 0.20", "Ni 0.65 3.05 0.20", "Si 3.86 0.78 1.95", "Si 6.03 8.55 1.95", "Ni 6.01 6.22 1.97", "Ni 3.88 3.11 1.97", "Si 6.06 3.88 1.99", "Si 3.83 5.45 1.99", "Si 1.61 7.01 2.06", "Si 1.69 2.32 2.06", "Ni 1.65 0.00 2.11", "Ni 4.95 0.00 3.87", "Si 4.93 6.99 3.88", "Si 4.96 2.33 3.88", "Si 0.53 5.44 3.88", "Si 2.76 3.88 3.88", "Ni 2.74 6.20 3.93", "Ni 0.56 3.13 3.93", "Si 0.54 0.79 3.94", "Si 2.76 8.54 3.94", "Si 6.05 8.55 5.78", "Si 3.85 0.77 5.78", "Ni 3.86 3.10 5.78", "Ni 6.04 6.23 5.78", "Si 6.05 3.89 5.82", "Si 3.84 5.43 5.82", "Si 1.64 7.00 5.82", "Si 1.66 2.33 5.82", "Ni 1.65 0.00 5.83", "Ni 4.95 0.00 7.68", "Si 4.94 7.00 7.69", "Si 4.96 2.33 7.69", "Si 0.55 5.44 7.69", "Si 2.75 3.89 7.69", "Ni 2.74 6.23 7.72", "Ni 0.56 3.10 7.73", "Si 0.55 0.77 7.73", "Si 2.75 -0.77 7.73", "Si 6.06 -0.79 9.57", "Si 3.84 0.79 9.57", "Ni 6.04 6.20 9.58", "Ni 3.86 3.13 9.58", "Si 3.83 5.44 9.62", "Si 6.06 3.89 9.63", "Si 1.63 6.99 9.63", "Si 1.67 2.34 9.63", "Ni 1.65 0.00 9.64", "Ni 4.95 0.00 11.40", "Si 4.90 7.01 11.45", "Si 4.99 2.32 11.45", "Si 0.53 5.45 11.52", "Si 2.77 3.88 11.52", "Ni 2.71 6.22 11.54", "Ni 0.58 3.11 11.54", "Si 2.73 -0.78 11.56", "Si 0.56 0.78 11.56", "Ni 5.95 6.28 13.31", "Ni 3.95 3.05 13.31", "Si 5.98 -0.73 13.32", "Si 3.91 0.73 13.32", "Si 3.86 5.40 13.38", "Si 6.04 3.93 13.38", "Si 1.74 2.34 13.47", "Si 1.56 6.99 13.47", "Ni 1.65 0.00 13.49", "Ni 4.95 0.00 15.35", "Si 5.04 6.99 15.35", "Si 4.87 2.35 15.36", "Si 2.74 5.40 15.44", "Si 0.56 3.93 15.45", "Ni 2.65 3.05 15.51", "Si 2.68 0.73 15.52", "Si 0.62 -0.73 15.52", "Ni 0.65 6.28 15.52", "Si 3.86 -0.77 17.27", "Si -0.56 0.78 17.27", "Ni 3.88 6.22 17.28", "Ni -0.58 3.11 17.30", "Si 3.84 3.88 17.30", "Si -0.53 5.45 17.31", "Si 1.61 2.32 17.38", "Si 1.69 7.01 17.38", "Ni 1.65 0.00 17.44", "Si 4.97 7.00 19.19", "Si 2.77 5.45 19.19", "Ni 4.95 0.01 19.20", "Si 4.94 2.34 19.21", "Si 0.54 3.89 19.21", "Ni 2.75 3.13 19.24", "Ni 0.56 6.21 19.24", "Si 0.54 -0.79 19.27", "Si 2.76 0.80 19.27", "Ni 3.86 6.23 21.08", "Si 3.85 -0.77 21.11", "Si -0.55 0.79 21.11", "Si 3.85 3.90 21.12", "Ni -0.55 3.11 21.12", "Si 1.65 2.33 21.12", "Si 1.66 7.00 21.14", "Si -0.54 5.44 21.14", "Ni 1.64 0.00 21.16", "Si 4.97 -2.31 22.98", "Si 2.74 5.43 22.98", "Ni 4.94 0.02 23.00", "Ni 2.76 3.10 23.01", "Si 4.96 2.34 23.03", "Si 0.56 3.89 23.04", "Ni 0.56 6.22 23.05", "Si 2.74 0.78 23.05", "Si 0.53 -0.77 23.06", "Ni 3.85 6.23 24.80", "Si 3.81 -0.78 24.87", "Si 3.89 3.91 24.87", "Si -0.56 0.78 24.94", "Si 1.67 2.35 24.94", "Ni -0.52 3.12 24.95", "Ni 1.62 0.00 24.97", "Si -0.53 5.45 24.97", "Si 1.64 -2.33 24.97", "Ni 4.85 -0.05 26.73", "Si 4.89 -2.37 26.73", "Si 2.82 5.50 26.73", "Ni 2.85 3.18 26.73", "Si 4.94 2.30 26.79", "Si 2.76 0.83 26.80", "Si 0.64 3.88 26.89", "Si 0.46 -0.76 26.89", "Ni 0.55 6.23 26.90"]}, "run_times": ["search for the boundary's low forms, on the learned potential NEP89 (in LAMMPS) and the learned potential PET-MAD, 2 runs: 696 to 911 s each on 16 vCPUs (AMD EPYC).", "r²SCAN relaxation of the bulk, in our DFT code (3 atoms): 19 s on 16 vCPUs (AMD EPYC).", "r²SCAN relaxation of one form of the boundary, with single points of it and of the perfect crystal, in our DFT code, 2 runs (135 to 246 atoms): 378 to 501 s each on 32 vCPUs (AMD EPYC).", "r²SCAN relaxation of one form of the boundary, with single points of it and of the perfect crystal, in our DFT code (120 atoms): 431 s on 16 vCPUs (AMD EPYC).", "r²SCAN single points of the bicrystal and the perfect crystal, in our DFT code, 3 runs (120 to 246 atoms): 374 to 2,037 s each on 32 vCPUs (AMD EPYC).", "search for the weakest cut, on the learned potential PET-MAD (135 atoms): 173 s on 16 vCPUs (AMD EPYC).", "r²SCAN relaxation and single point of the cleaved cell, in our DFT code (135 atoms): 638 s on 32 vCPUs (AMD EPYC).", "PBEsol relaxation of the bulk, in our DFT code (3 atoms): 17 s on 16 vCPUs (AMD EPYC).", "PBEsol single points of the bicrystal and the perfect crystal, in our DFT code (135 atoms): 252 s on 32 vCPUs (AMD EPYC).", "PBEsol single point of the cleaved cell, in our DFT code (135 atoms): 160 s on 32 vCPUs (AMD EPYC).", "RPBE relaxation of the bulk, in our DFT code (3 atoms): 24 s on 16 vCPUs (AMD EPYC).", "RPBE single points of the bicrystal and the perfect crystal, in our DFT code (135 atoms): 411 s on 32 vCPUs (AMD EPYC).", "RPBE single point of the cleaved cell, in our DFT code (135 atoms): 192 s on 32 vCPUs (AMD EPYC)."]}